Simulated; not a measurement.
{"series": "The slip by 1/2[1 -1 0] on (1 1 1), in the shuffle set in zinc-blende CdTe, by normal strain", "what_changes": "the normal strain", "about": "These values are gathered from the members' own records, and the series may have further members that aren't given here. A pair of members is compared in the methods that have both. The methods disagree on it if two put it in opposite orders, each by more than any stated margin, and it's otherwise too close to tell if one is within that margin. Signs are counted likewise. A percentage is null where the mean size is within the margin. Agreement between methods doesn't show that they're right.", "quantities": [{"quantity": "the highest energy on the straight path, in mJ/m²", "methods_and_checks": [{"for": ["−3% of normal strain", "+3% of normal strain"], "about": "r²SCAN relaxed a member in the DFT code, with plane waves and PAW, and any other functional is a single point on that structure, scaled to its own volume but for HSE06 and TASK. The strain lies along the normal, with the plane's lattice held. Every functional's energy is at r²SCAN's constant normal stress, and counts the work done against that, which is most of the strain's effect, so their agreement on it says little. The energy of slip hasn't been checked against measurements. The effect of strain or of carriers hasn't been checked against measurements."}, {"for": ["none"], "about": "r²SCAN relaxed a member in the DFT code, with plane waves and PAW, and any other functional is a single point on that structure, scaled to its own volume but for HSE06 and TASK. The energy of slip hasn't been checked against measurements."}], "members": [{"member": "−3% of normal strain", "r2SCAN": 471.0, "HSE06": 495.0, "PBEsol": 435.0, "LDA": 460.0}, {"member": "none", "r2SCAN": 485.0, "HSE06": 511.0, "PBEsol": 458.0, "LDA": 487.0}, {"member": "+3% of normal strain", "r2SCAN": 495.0, "HSE06": 521.0, "PBEsol": 480.0, "LDA": 513.0}], "agreement": {"margin": 5.0, "all methods": {"on_each_member's_sign": {"agree": 3, "disagree": 0}, "on_each_pair's_order": {"agree": 3, "disagree": 0}}, "HSE06 against r2SCAN": {"on_each_member's_sign": {"agree": 3, "disagree": 0}, "on_each_pair's_order": {"agree": 3, "disagree": 0}, "mean_difference": 25.3, "mean_absolute_difference_as_percent_of_the_mean_size": 5.2, "mean_absolute_difference_in_changes_between_members_as_percent_of_their_mean_size": 8.3}, "PBEsol against r2SCAN": {"on_each_member's_sign": {"agree": 3, "disagree": 0}, "on_each_pair's_order": {"agree": 3, "disagree": 0}, "mean_difference": -26.0, "mean_absolute_difference_as_percent_of_the_mean_size": 5.4, "mean_absolute_difference_in_changes_between_members_as_percent_of_their_mean_size": 87.5}, "LDA against r2SCAN": {"on_each_member's_sign": {"agree": 3, "disagree": 0}, "on_each_pair's_order": {"agree": 3, "disagree": 0}, "mean_difference": 3.0, "mean_absolute_difference_as_percent_of_the_mean_size": 2.1, "mean_absolute_difference_in_changes_between_members_as_percent_of_their_mean_size": 120.8}}}, {"quantity": "the highest energy on the path that relaxes sideways, in mJ/m²", "methods_and_checks": [{"for": ["−3% of normal strain", "+3% of normal strain"], "about": "r²SCAN relaxed a member in the DFT code, with plane waves and PAW, and any other functional is a single point on that structure, scaled to its own volume but for HSE06 and TASK. The strain lies along the normal, with the plane's lattice held. Every functional's energy is at r²SCAN's constant normal stress, and counts the work done against that, which is most of the strain's effect, so their agreement on it says little. The energy of slip hasn't been checked against measurements. The effect of strain or of carriers hasn't been checked against measurements."}, {"for": ["none"], "about": "r²SCAN relaxed a member in the DFT code, with plane waves and PAW, and any other functional is a single point on that structure, scaled to its own volume but for HSE06 and TASK. The energy of slip hasn't been checked against measurements."}], "members": [{"member": "−3% of normal strain", "r2SCAN": 351.0, "HSE06": 391.0, "PBEsol": 323.0, "LDA": 342.0}, {"member": "none", "r2SCAN": 407.0, "HSE06": 447.0, "PBEsol": 388.0, "LDA": 408.0}, {"member": "+3% of normal strain", "r2SCAN": 448.0, "HSE06": 486.0, "PBEsol": 438.0, "LDA": 463.0}], "agreement": {"margin": 5.0, "all methods": {"on_each_member's_sign": {"agree": 3, "disagree": 0}, "on_each_pair's_order": {"agree": 3, "disagree": 0}}, "HSE06 against r2SCAN": {"on_each_member's_sign": {"agree": 3, "disagree": 0}, "on_each_pair's_order": {"agree": 3, "disagree": 0}, "mean_difference": 39.3, "mean_absolute_difference_as_percent_of_the_mean_size": 9.8, "mean_absolute_difference_in_changes_between_members_as_percent_of_their_mean_size": 2.1}, "PBEsol against r2SCAN": {"on_each_member's_sign": {"agree": 3, "disagree": 0}, "on_each_pair's_order": {"agree": 3, "disagree": 0}, "mean_difference": -19.0, "mean_absolute_difference_as_percent_of_the_mean_size": 4.7, "mean_absolute_difference_in_changes_between_members_as_percent_of_their_mean_size": 18.6}, "LDA against r2SCAN": {"on_each_member's_sign": {"agree": 3, "disagree": 0}, "on_each_pair's_order": {"agree": 3, "disagree": 0}, "mean_difference": 2.33, "mean_absolute_difference_as_percent_of_the_mean_size": 2.1, "mean_absolute_difference_in_changes_between_members_as_percent_of_their_mean_size": 24.7}}}]}